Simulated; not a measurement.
{"series": "Clusters of 3 atoms on bare monoclinic WO₃(001)", "what_changes": "the metal", "about": "These values are gathered from the members' own records, and the series may have further members that aren't given here. A pair of members is compared in the methods that have both. The methods disagree on it if two put it in opposite orders, each by more than any stated margin, and it's otherwise too close to tell if one is within that margin. Signs are counted likewise. A percentage is null where the mean size is within the margin. Agreement between methods doesn't show that they're right.", "quantities": [{"quantity": "heaped less flat, for the whole cluster (positive if flat is lower), in eV", "methods_and_checks": ["Slab DFT in our DFT code, on the lowest flat and heaped clusters that a search with learned potentials and DFT found. Each semilocal method relaxed those, and any hybrid's or VASP's values are single points. A positive binding is a gain. One that breaks or much stretches a bond of the slab counts as reacted, and is used only where no other was found, or where most clusters react. A cluster is heaped if an atom sits on top of others, or stands over 1.2 Å above one and clearly further from the slab, so an upright one counts. Any other is called flat, and can be tilted, puckered or even three-dimensional. Either may be a saddle. This method missed our own marks against measurements. In r²SCAN+rVV10, dimers' binding on metals had a median error of 47% (0.09 eV; always guessing the measured median gives 34%), too strong in 6 of 14, with the right sign in 10 of 11 changes over 0.1 eV. Lone atoms' binding, nearly all on metals, had a median error of 26% (0.53 eV; always guessing the measured median gives 15%), too strong in 21 of 26, with the right sign in 48 of 62 changes over 0.1 eV. Whether the flat cluster of six is the lower gave the observed wetting in 50 of 59 pairs, and wrongly said 'wets' in 9 and 'does not wet' in 0, while guessing that metals alone are wetted gets 50. No nitride, silica or passivated face was among these. The search can miss a form's lowest cluster, and the slab, its mesh or a sheet's cell can be too small. A search of twice the effort from another seed, on 25 random pairs whose surface mostly stays intact, ended over 0.1 eV lower for 8 of 129 structures and as much higher for 1 (by at most 1.2 eV, or 11% of that one's binding against free atoms). It found 6 forms that the first hadn't, and missed 3. With a denser mesh (and a metal one layer thicker) or a wider sheet, the binding per atom of 12 clusters of four against free atoms moved by at most 0.09 eV (2%). Heaped less flat moved by at most 0.11 eV (10% of its mean size), but for one case whose new search missed the lowest heap, by 2.0 eV."], "members": [{"member": "Co", "note": "Its own record lists doubts.", "r²SCAN+rVV10": 0.62, "PBEsol": 0.62, "rev-vdW-DF2": 0.77}, {"member": "Cu", "note": "Its own record lists doubts.", "r²SCAN+rVV10": 0.8, "PBEsol": 0.57, "rev-vdW-DF2": 0.47}, {"member": "Ir", "note": "Its own record lists doubts.", "r²SCAN+rVV10": 0.72, "PBEsol": 0.9, "rev-vdW-DF2": 0.52}, {"member": "Mo", "note": "Its heaped form reaches 1.7 Å deeper than the flat one, into the surface or a hollow of it, and so isn't a mound on top. A reacted structure lies 0.6 eV lower in r²SCAN+rVV10. Its own record lists doubts.", "r²SCAN+rVV10": -0.29, "PBEsol": -0.32}, {"member": "Rh", "note": "Its flat form's atoms differ in height by 0.9 Å, so that form isn't a level layer. Its own record lists doubts.", "r²SCAN+rVV10": 0.56, "PBEsol": 0.46, "rev-vdW-DF2": 0.57}, {"member": "Ru", "note": "Its own record lists doubts.", "r²SCAN+rVV10": 0.6, "PBEsol": 0.78, "rev-vdW-DF2": 0.63}, {"member": "W", "note": "Its flat form's atoms differ in height by 1.0 Å, so that form isn't a level layer. A reacted structure lies 1.2 eV lower in r²SCAN+rVV10. Its own record lists doubts.", "r²SCAN+rVV10": -0.12, "PBEsol": 0.35}], "agreement": {"margin": 0.05, "all methods": {"on_each_member's_sign": {"agree": 6, "disagree": 1}, "on_each_pair's_order": {"agree": 12, "disagree": 7, "too_close_to_tell": 2}}, "PBEsol against r²SCAN+rVV10": {"on_each_member's_sign": {"agree": 6, "disagree": 1}, "on_each_pair's_order": {"agree": 16, "disagree": 2, "too_close_to_tell": 3}, "mean_difference": 0.0671, "mean_absolute_difference_as_percent_of_the_mean_size": 32.1, "mean_absolute_difference_in_changes_between_members_as_percent_of_their_mean_size": 57.3}, "rev-vdW-DF2 against r²SCAN+rVV10": {"on_each_member's_sign": {"agree": 5, "disagree": 0}, "on_each_pair's_order": {"agree": 1, "disagree": 5, "too_close_to_tell": 4}, "mean_difference": -0.068, "mean_absolute_difference_as_percent_of_the_mean_size": 21.8, "mean_absolute_difference_in_changes_between_members_as_percent_of_their_mean_size": 198.3}}}, {"quantity": "binding per atom, against lone adatoms, in eV", "methods_and_checks": ["Slab DFT in our DFT code, on the lowest flat and heaped clusters that a search with learned potentials and DFT found. Each semilocal method relaxed those, and any hybrid's or VASP's values are single points. A positive binding is a gain. One that breaks or much stretches a bond of the slab counts as reacted, and is used only where no other was found, or where most clusters react. A cluster is heaped if an atom sits on top of others, or stands over 1.2 Å above one and clearly further from the slab, so an upright one counts. Any other is called flat, and can be tilted, puckered or even three-dimensional. Either may be a saddle. This method missed our own marks against measurements. In r²SCAN+rVV10, dimers' binding on metals had a median error of 47% (0.09 eV; always guessing the measured median gives 34%), too strong in 6 of 14, with the right sign in 10 of 11 changes over 0.1 eV. Lone atoms' binding, nearly all on metals, had a median error of 26% (0.53 eV; always guessing the measured median gives 15%), too strong in 21 of 26, with the right sign in 48 of 62 changes over 0.1 eV. Whether the flat cluster of six is the lower gave the observed wetting in 50 of 59 pairs, and wrongly said 'wets' in 9 and 'does not wet' in 0, while guessing that metals alone are wetted gets 50. No nitride, silica or passivated face was among these. The search can miss a form's lowest cluster, and the slab, its mesh or a sheet's cell can be too small. A search of twice the effort from another seed, on 25 random pairs whose surface mostly stays intact, ended over 0.1 eV lower for 8 of 129 structures and as much higher for 1 (by at most 1.2 eV, or 11% of that one's binding against free atoms). It found 6 forms that the first hadn't, and missed 3. With a denser mesh (and a metal one layer thicker) or a wider sheet, the binding per atom of 12 clusters of four against free atoms moved by at most 0.09 eV (2%). Heaped less flat moved by at most 0.11 eV (10% of its mean size), but for one case whose new search missed the lowest heap, by 2.0 eV."], "members": [{"member": "Co", "note": "Its own record lists doubts.", "r²SCAN+rVV10": -0.55, "PBEsol": -0.28, "rev-vdW-DF2": -0.06}, {"member": "Cu", "note": "Its own record lists doubts.", "r²SCAN+rVV10": -0.36, "PBEsol": -0.44, "rev-vdW-DF2": -0.38}, {"member": "Ir", "note": "Its own record lists doubts.", "r²SCAN+rVV10": 0.73, "PBEsol": 0.64, "rev-vdW-DF2": 0.71}, {"member": "Mo", "note": "Its heaped form reaches 1.7 Å deeper than the flat one, into the surface or a hollow of it, and so isn't a mound on top. A reacted structure lies 0.6 eV lower in r²SCAN+rVV10. Its own record lists doubts.", "r²SCAN+rVV10": -0.33, "PBEsol": -0.36, "rev-vdW-DF2": -0.19}, {"member": "Rh", "note": "Its flat form's atoms differ in height by 0.9 Å, so that form isn't a level layer. Its own record lists doubts.", "r²SCAN+rVV10": -0.03, "PBEsol": 0.34, "rev-vdW-DF2": 0.37}, {"member": "Ru", "note": "Its own record lists doubts.", "r²SCAN+rVV10": 0.43, "PBEsol": 0.52, "rev-vdW-DF2": 0.75}, {"member": "W", "note": "In r²SCAN+rVV10 the lone adatom has sunk into the surface, while 1 of the 3 atoms of the cluster that the energies use lies over 1.5 Å higher. So its bindings against lone adatoms include the cost of bringing those up, and don't say how atoms bind when they meet on top of the surface. Its flat form's atoms differ in height by 1.0 Å, so that form isn't a level layer. A reacted structure lies 1.2 eV lower in r²SCAN+rVV10. Its own record lists doubts.", "r²SCAN+rVV10": -0.53, "PBEsol": -0.45, "rev-vdW-DF2": -0.35}], "agreement": {"margin": 0.04, "all methods": {"on_each_member's_sign": {"agree": 6, "disagree": 0, "too_close_to_tell": 1}, "on_each_pair's_order": {"agree": 15, "disagree": 2, "too_close_to_tell": 4}}, "PBEsol against r²SCAN+rVV10": {"on_each_member's_sign": {"agree": 6, "disagree": 0, "too_close_to_tell": 1}, "on_each_pair's_order": {"agree": 16, "disagree": 2, "too_close_to_tell": 3}, "mean_difference": 0.0871, "mean_absolute_difference_as_percent_of_the_mean_size": 34.1, "mean_absolute_difference_in_changes_between_members_as_percent_of_their_mean_size": 36.1}, "rev-vdW-DF2 against r²SCAN+rVV10": {"on_each_member's_sign": {"agree": 6, "disagree": 0, "too_close_to_tell": 1}, "on_each_pair's_order": {"agree": 15, "disagree": 2, "too_close_to_tell": 4}, "mean_difference": 0.213, "mean_absolute_difference_as_percent_of_the_mean_size": 53.0, "mean_absolute_difference_in_changes_between_members_as_percent_of_their_mean_size": 41.9}}}, {"quantity": "energy per atom over the bulk metal, in eV", "methods_and_checks": ["Slab DFT in our DFT code, on the lowest flat and heaped clusters that a search with learned potentials and DFT found. Each semilocal method relaxed those, and any hybrid's or VASP's values are single points. A positive binding is a gain. One that breaks or much stretches a bond of the slab counts as reacted, and is used only where no other was found, or where most clusters react. A cluster is heaped if an atom sits on top of others, or stands over 1.2 Å above one and clearly further from the slab, so an upright one counts. Any other is called flat, and can be tilted, puckered or even three-dimensional. Either may be a saddle. This method missed our own marks against measurements. In r²SCAN+rVV10, dimers' binding on metals had a median error of 47% (0.09 eV; always guessing the measured median gives 34%), too strong in 6 of 14, with the right sign in 10 of 11 changes over 0.1 eV. Lone atoms' binding, nearly all on metals, had a median error of 26% (0.53 eV; always guessing the measured median gives 15%), too strong in 21 of 26, with the right sign in 48 of 62 changes over 0.1 eV. Whether the flat cluster of six is the lower gave the observed wetting in 50 of 59 pairs, and wrongly said 'wets' in 9 and 'does not wet' in 0, while guessing that metals alone are wetted gets 50. No nitride, silica or passivated face was among these. The search can miss a form's lowest cluster, and the slab, its mesh or a sheet's cell can be too small. A search of twice the effort from another seed, on 25 random pairs whose surface mostly stays intact, ended over 0.1 eV lower for 8 of 129 structures and as much higher for 1 (by at most 1.2 eV, or 11% of that one's binding against free atoms). It found 6 forms that the first hadn't, and missed 3. With a denser mesh (and a metal one layer thicker) or a wider sheet, the binding per atom of 12 clusters of four against free atoms moved by at most 0.09 eV (2%). Heaped less flat moved by at most 0.11 eV (10% of its mean size), but for one case whose new search missed the lowest heap, by 2.0 eV."], "members": [{"member": "Co", "note": "Its own record lists doubts.", "r²SCAN+rVV10": 1.21, "PBEsol": 1.66, "rev-vdW-DF2": 1.52}, {"member": "Cu", "note": "Its own record lists doubts.", "r²SCAN+rVV10": 1.0, "PBEsol": 0.98, "rev-vdW-DF2": 0.84}, {"member": "Ir", "note": "Its own record lists doubts.", "r²SCAN+rVV10": 3.03, "PBEsol": 2.99, "rev-vdW-DF2": 2.96}, {"member": "Mo", "note": "Its heaped form reaches 1.7 Å deeper than the flat one, into the surface or a hollow of it, and so isn't a mound on top. A reacted structure lies 0.6 eV lower in r²SCAN+rVV10. Its own record lists doubts.", "r²SCAN+rVV10": 1.73, "PBEsol": 1.57, "rev-vdW-DF2": 1.7}, {"member": "Rh", "note": "Its flat form's atoms differ in height by 0.9 Å, so that form isn't a level layer. Its own record lists doubts.", "r²SCAN+rVV10": 2.33, "PBEsol": 2.42, "rev-vdW-DF2": 2.36}, {"member": "Ru", "note": "Its own record lists doubts.", "r²SCAN+rVV10": 2.64, "PBEsol": 2.86, "rev-vdW-DF2": 2.81}, {"member": "W", "note": "Its flat form's atoms differ in height by 1.0 Å, so that form isn't a level layer. A reacted structure lies 1.2 eV lower in r²SCAN+rVV10. Its own record lists doubts.", "r²SCAN+rVV10": 2.36, "PBEsol": 2.06, "rev-vdW-DF2": 2.22}], "agreement": {"margin": 0.04, "all methods": {"on_each_member's_sign": {"agree": 7, "disagree": 0}, "on_each_pair's_order": {"agree": 19, "disagree": 1, "too_close_to_tell": 1}}, "PBEsol against r²SCAN+rVV10": {"on_each_member's_sign": {"agree": 7, "disagree": 0}, "on_each_pair's_order": {"agree": 19, "disagree": 1, "too_close_to_tell": 1}, "mean_difference": 0.0343, "mean_absolute_difference_as_percent_of_the_mean_size": 9.0, "mean_absolute_difference_in_changes_between_members_as_percent_of_their_mean_size": 32.8}, "rev-vdW-DF2 against r²SCAN+rVV10": {"on_each_member's_sign": {"agree": 7, "disagree": 0}, "on_each_pair's_order": {"agree": 20, "disagree": 0, "too_close_to_tell": 1}, "mean_difference": 0.0157, "mean_absolute_difference_as_percent_of_the_mean_size": 6.4, "mean_absolute_difference_in_changes_between_members_as_percent_of_their_mean_size": 22.2}}}]}